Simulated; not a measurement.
{"material": "P4₁2₁2 MgAs₄(100) on P-43m Cu₃NbS₄(110)", "family": "junctions of semiconductors and insulators", "design": {"substrate": "Cu3NbS4", "film": "MgAs4", "fit": 1}, "method": "One abrupt interface between two stoichiometric slabs in vacuum, at 0 K, with the film strained to the substrate. Indices are on the axes of each space group's standard setting. Each crystal was relaxed beforehand in r²SCAN+rVV10 in VASP. The learned potential PET-MAD ranked its faces and endings, and with D3 chose the arrangement, and but for magnetic metals and some other magnets set the film's thinning and inner displacements and each slab's far face, which DFT holds as they are. r²SCAN+rVV10 in our DFT code (PAW, 480 eV, dipole correction) relaxed up to 6 Å on each side of the interface, and the same atoms of each slab alone, for up to three pairs of endings. The values are those of the pair with the highest work of separation less the cost of its two cuts, which is the potential's less what the bare slabs gain in DFT. That pair's bare substrate is then looked up in a table, made once beforehand, of the slabs that this library's calculations relaxed for the same cut of that face. The lowest in the same cell and on the same k-mesh is taken, unless one on another mesh, or in a smaller cell that tiles this one, is clearly lower. Any with more paired anions is passed over. The table's slab is run as it stands, in this cell and on this k-mesh, and here it's 0.22 J/m² lower than the search's own. So the work of separation, the substrate's bare levels and the dipole are that slab's. The bare film is the search's own, and may not be its lowest. The field that carries the joined cell's band edges to the interface is still fitted with the search's own slab. Band edges are those of the unstrained bulk crystals in HSE06, plus any spin–orbit shift, lined up by the atoms' potentials in each slab's middle, and followed to the interface along any field there. The spin–orbit shifts of Cu₃NbS₄ and MgAs₄ are from r²SCAN in VASP.", "check_against_measurements": {"summary": "The valence offsets were compared with published measurements on 103 pairs, whatever face was measured, and the conduction offsets on 40, many of them derived from measured gaps. They were 0.91 and 0.93 eV off (root mean square). Half of the valence offsets were within 0.38 eV, but 19 missed by over 1 eV, and the worst by 3.9 eV. Sorted afterwards, those with a face that is said to be made neutral by a partly filled plane, or with a warning of a field, did no better than predicting no change, and those with a gap of over 6 eV were about 1.2 eV off. The work and the dipole are unchecked. About a fifth of the library was added after this comparison: most of its magnets, ordered alloys and semimetals, every crystal of over 24 atoms, and those with Pr, Nd or a noble gas.", "properties": {"valence offset": {"bar": "missed, with a mean error in a change of 0.92 eV, against a bar of 0.35 and 1.76 for predicting no change", "least_change_taken_as_resolved": "0.95 eV"}, "conduction offset": {"bar": "missed, with a mean error in a change of 0.70 eV, against a bar of 0.35 and 1.42 for predicting no change", "least_change_taken_as_resolved": "0.95 eV"}}}, "warnings": ["Nothing tests how far the two crystals would react in time, or whether this interface could be grown. Other faces, endings or oxygen contents can give very different values."], "caution": "Some of these results are doubtful; see the notes after them.", "substrate": {"formula": "Cu3NbS4", "space_group": "P-43m", "lattice_lengths_A": [5.448, 5.448, 5.448], "face": "(110)", "cells_in_the_ending": 1, "outer_planes_before_relaxing": "CuS, CuNbS₂ at 1.9 Å (the cut goes through a plane of Cu₂S₂, and leaves it partly filled, with CuS)", "on_the_relaxed_bare_face": "each element's outermost atom lies at a depth of 0.0 Å for S, 1.7 Å for Nb and 1.9 Å for Cu", "hse06_gap_eV": 2.58, "r2scan_rvv10_gap_without_spin_orbit_coupling_eV": 1.81, "spin_orbit_coupling_included": true, "bare_ionisation_energy_eV": 7.5, "bare_electron_affinity_eV": 4.92}, "film": {"formula": "MgAs4", "space_group": "P4_12_12", "lattice_lengths_A": [5.401, 5.401, 15.846], "face": "(100)", "cells_in_the_ending": 1, "outer_planes_before_relaxing": "Mg, As at 1.1 Å, As at 1.5 Å, As at 2.0 Å (the cut goes through a plane of As₂, and leaves it partly filled, with As)", "on_the_relaxed_bare_face": "each element's outermost atom lies at a depth of 0.0 Å for As and 0.1 Å for Mg", "note": "The lattice lengths are the unstrained crystal's, and the bare levels the strained film's.", "hse06_gap_eV": 1.4, "r2scan_rvv10_gap_without_spin_orbit_coupling_eV": 1.08, "spin_orbit_coupling_included": true, "bare_ionisation_energy_eV": 5.1, "bare_electron_affinity_eV": 3.7}, "fit": "1 cell of MgAs₄(100) on 2 of Cu₃NbS₄(110), with [010] along [001], in 83.9 Å² and 170 atoms; the film is strained by +0.9% and −2.8% in the plane and +0.7% along its normal", "values": {"valence_offset_eV": 0.41, "conduction_offset_eV": -0.76, "work_of_separation_J_per_m2": 0.54, "shortest_distance_across_A": 2.3, "interface_dipole_eV": -1.98, "alignment": "straddling (type I), with the lower conduction edge in MgAs₄ and the higher valence edge in MgAs₄"}, "standard_errors": {"valence_offset_eV": 0.27, "conduction_offset_eV": 0.27, "work_of_separation_J_per_m2": 0.01, "shortest_distance_across_A": 0.01, "interface_dipole_eV": 0.12}, "definitions": {"valence_offset_eV": "The film's valence edge less the substrate's.", "conduction_offset_eV": "The film's conduction edge less the substrate's.", "work_of_separation_J_per_m2": "The energy to part the interface into two relaxed slabs, with the film still strained.", "shortest_distance_across_A": "The shortest distance between an atom of the substrate and one of the film.", "interface_dipole_eV": "How far joining raises the film's levels against the substrate's, from where a common vacuum level puts them.", "standard_errors": "Rough allowances for tied endings or joined cells, a field in a slab, charge in r²SCAN's bands or a semimetal's gap on the k-mesh. They aren't statistical, and leave out the method's own error."}, "search": ["the learned potential PET-MAD, with D3's dispersion, relaxed 64 placings of 2 pairs of endings, and has a work of separation of 0.79 J/m² for this one, against its own bare slabs", "Cu₃NbS₄ ends, before relaxing and in one cell of its face, in CuS, CuNbS₂ at 1.9 Å (the cut goes through a plane of Cu₂S₂, and leaves it partly filled, with CuS)", "MgAs₄ ends, before relaxing and in one cell of its face, in Mg, As at 1.1 Å, As at 1.5 Å, As at 2.0 Å (the cut goes through a plane of As₂, and leaves it partly filled, with As)", "MgAs₄ is chiral, and the search may have laid it in either hand"], "other_endings": ["with MgAs₄ ending in Mg, As at 0.9 Å, As₂ at 1.5 Å, As at 2.0 Å (the cut goes through a plane of As₃, and leaves it partly filled, with As), the search's own cells rank 0.02 J/m² behind in the same DFT, and that pair was taken no further", "another pair of endings ties with the first, in this ranking or in the potential's alone, so its values could have come first"], "bonding": "shortest distance across 2.30 Å (As–Cu, the film's atom first); contacts within 1.17 times their covalent radii and 0.7 Å of both atoms' shortest: As–Cu 2.4 per nm² at 2.30 Å, Mg–S 2.4 per nm² at 2.62–2.70 Å", "structure": {"cell_A": [[5.448, 0.0, 0.0], [0.0, 15.409, 0.0], [0.0, 0.0, 60.48]], "symbols": "Cu S Cu Nb S S S Cu Cu S Cu Nb S S S Cu Cu S Cu Nb S S S Cu Cu S Cu Nb S S S Cu Cu S Cu Nb S S S Cu Cu S Cu Nb S S S Cu Cu S Cu Nb S S S Cu Cu S Cu Nb S S S Cu Cu S Cu Nb S S S Cu Cu S Cu Nb S S S Cu Mg As As As As Mg As As As As As As As As Mg Mg As As As As As As As As Mg Mg As As As As As As As As Mg Mg As As As As As As As As Mg Mg As As As As As As As As Mg Mg As As As As As As As As Mg Mg As As As As As As As As Mg Mg As As As As As As As As Mg As As As As Mg", "substrate_atoms": 80, "positions_from_the_learned_potential_A": [[2.97, 5.98, 7.65], [4.18, 4.19, 7.21], [0.01, 3.94, 9.14], [2.74, 3.85, 9.04], [1.4, 5.81, 9.21], [1.36, 2.04, 9.1], [4.03, 3.81, 10.96], [2.67, 1.93, 11.01], [2.77, 5.74, 11.06], [4.06, 0.0, 11.07], [0.0, 0.0, 12.96], [2.72, 0.0, 12.96], [1.39, 1.89, 12.96], [1.39, 5.82, 12.96], [4.06, 0.0, 14.84], [2.72, 5.78, 14.88], [2.72, 1.93, 14.88], [4.06, 3.85, 14.92], [0.0, 3.85, 16.81], [2.72, 3.85, 16.81], [1.39, 5.74, 16.81], [1.39, 1.96, 16.81], [4.06, 3.85, 18.69], [2.72, 1.93, 18.73], [2.72, 5.78, 18.73], [4.06, 0.0, 18.77], [0.0, 0.0, 20.66], [2.72, 0.0, 20.66], [1.39, 1.89, 20.66], [1.39, 5.82, 20.66], [4.07, 15.41, 22.54], [2.75, 5.8, 22.59], [2.76, 1.94, 22.52], [4.05, 3.87, 22.51], [0.09, 3.96, 24.26], [2.8, 3.8, 24.45], [1.52, 5.75, 24.58], [1.35, 2.0, 24.39], [4.27, 3.84, 26.21], [2.49, 5.26, 26.63], [2.97, 13.69, 7.65], [4.18, 11.9, 7.21], [0.01, 11.64, 9.14], [2.74, 11.55, 9.04], [1.4, 13.51, 9.21], [1.36, 9.74, 9.1], [4.03, 11.52, 10.96], [2.67, 9.63, 11.01], [2.77, 13.44, 11.06], [4.06, 7.7, 11.07], [0.0, 7.7, 12.96], [2.72, 7.7, 12.96], [1.39, 9.59, 12.96], [1.39, 13.52, 12.96], [4.06, 7.7, 14.84], [2.72, 13.48, 14.88], [2.72, 9.63, 14.88], [4.06, 11.56, 14.92], [0.0, 11.56, 16.81], [2.72, 11.56, 16.81], [1.39, 13.44, 16.81], [1.39, 9.67, 16.81], [4.06, 11.56, 18.69], [2.72, 9.63, 18.73], [2.72, 13.48, 18.73], [4.06, 7.7, 18.77], [0.0, 7.7, 20.66], [2.72, 7.7, 20.66], [1.39, 9.59, 20.66], [1.39, 13.52, 20.66], [4.05, 7.73, 22.55], [2.75, 13.44, 22.57], [2.66, 9.66, 22.62], [4.06, 11.54, 22.69], [0.04, 11.64, 24.53], [2.76, 11.57, 24.62], [1.43, 13.48, 24.46], [1.38, 9.75, 24.55], [4.15, 11.91, 26.44], [2.78, 13.68, 26.29], [3.29, 6.45, 53.18], [4.8, 8.54, 53.27], [4.3, 4.06, 52.77], [0.88, 7.02, 52.24], [2.5, 2.81, 51.69], [3.86, 9.79, 51.15], [5.12, 5.33, 50.87], [2.15, 7.96, 50.39], [3.87, 1.46, 50.2], [2.64, 11.92, 50.05], [1.5, 4.1, 49.87], [0.38, 9.21, 49.42], [2.05, 0.31, 49.34], [4.5, 13.09, 49.0], [3.14, 5.99, 48.88], [0.36, 2.22, 48.33], [1.82, 10.69, 48.13], [4.69, 7.95, 47.71], [3.05, 14.47, 47.54], [4.25, 4.13, 47.32], [5.38, 11.84, 47.1], [1.15, 6.77, 46.86], [4.94, 0.27, 46.66], [2.45, 2.92, 46.27], [3.76, 9.91, 46.15], [1.03, 13.76, 45.56], [5.18, 5.34, 45.45], [2.22, 7.99, 45.05], [3.87, 1.49, 44.85], [2.66, 11.83, 44.61], [1.54, 4.13, 44.38], [0.33, 9.19, 44.14], [1.99, 0.28, 43.94], [4.47, 13.05, 43.55], [3.17, 6.05, 43.42], [0.45, 2.2, 42.85], [1.75, 10.62, 42.73], [4.71, 7.97, 42.33], [3.05, 14.47, 42.13], [4.27, 4.13, 41.89], [5.38, 11.84, 41.66], [1.15, 6.77, 41.42], [4.94, 0.27, 41.22], [2.45, 2.92, 40.83], [3.76, 9.91, 40.71], [1.03, 13.76, 40.13], [5.18, 5.34, 40.01], [2.22, 7.99, 39.61], [3.87, 1.49, 39.41], [2.66, 11.83, 39.17], [1.54, 4.13, 38.95], [0.33, 9.19, 38.71], [1.99, 0.28, 38.5], [4.47, 13.05, 38.11], [3.17, 6.05, 37.99], [0.45, 2.2, 37.41], [1.75, 10.62, 37.29], [4.71, 7.97, 36.89], [3.05, 14.47, 36.69], [4.27, 4.13, 36.46], [5.38, 11.84, 36.23], [1.15, 6.77, 35.98], [4.94, 0.27, 35.78], [2.45, 2.92, 35.39], [3.76, 9.91, 35.27], [1.03, 13.76, 34.69], [5.18, 5.34, 34.58], [2.22, 7.99, 34.18], [3.87, 1.49, 33.98], [2.68, 11.8, 33.72], [1.51, 4.12, 33.53], [0.33, 9.21, 33.3], [1.99, 0.28, 33.12], [4.55, 12.97, 32.68], [3.06, 6.05, 32.52], [0.46, 2.22, 31.95], [1.78, 10.56, 31.83], [4.77, 7.95, 31.53], [3.11, 14.44, 31.39], [4.24, 4.15, 31.07], [5.37, 11.71, 30.77], [1.15, 6.87, 30.6], [4.89, 0.26, 30.43], [2.5, 2.87, 30.03], [1.11, 13.82, 29.65], [5.15, 5.48, 29.24], [3.76, 1.28, 28.57], [1.4, 4.07, 28.27], [1.98, 15.33, 27.67], [0.5, 1.96, 26.91]], "relaxed_positions_A": [[2.97, 5.98, 7.65], [4.18, 4.19, 7.21], [0.01, 3.94, 9.14], [2.74, 3.85, 9.04], [1.4, 5.81, 9.21], [1.36, 2.04, 9.1], [4.03, 3.81, 10.96], [2.67, 1.93, 11.01], [2.77, 5.74, 11.06], [4.06, 0.0, 11.07], [0.0, 0.0, 12.96], [2.72, 0.0, 12.96], [1.39, 1.89, 12.96], [1.39, 5.82, 12.96], [4.06, 0.0, 14.84], [2.72, 5.78, 14.88], [2.72, 1.93, 14.88], [4.06, 3.85, 14.92], [0.0, 3.85, 16.81], [2.72, 3.85, 16.81], [1.39, 5.74, 16.81], [1.39, 1.96, 16.81], [4.06, 3.85, 18.69], [2.72, 1.93, 18.73], [2.72, 5.78, 18.73], [4.06, 0.0, 18.77], [0.0, 0.0, 20.66], [2.72, 0.0, 20.66], [1.39, 1.89, 20.66], [1.39, 5.82, 20.66], [4.07, 15.4, 22.54], [2.76, 5.8, 22.6], [2.77, 1.93, 22.52], [4.05, 3.87, 22.51], [0.08, 3.95, 24.27], [2.8, 3.81, 24.45], [1.52, 5.75, 24.57], [1.35, 2.0, 24.4], [4.27, 3.85, 26.21], [2.51, 5.29, 26.63], [2.97, 13.69, 7.65], [4.18, 11.9, 7.21], [0.01, 11.64, 9.14], [2.74, 11.55, 9.04], [1.4, 13.51, 9.21], [1.36, 9.74, 9.1], [4.03, 11.52, 10.96], [2.67, 9.63, 11.01], [2.77, 13.44, 11.06], [4.06, 7.7, 11.07], [0.0, 7.7, 12.96], [2.72, 7.7, 12.96], [1.39, 9.59, 12.96], [1.39, 13.52, 12.96], [4.06, 7.7, 14.84], [2.72, 13.48, 14.88], [2.72, 9.63, 14.88], [4.06, 11.56, 14.92], [0.0, 11.56, 16.81], [2.72, 11.56, 16.81], [1.39, 13.44, 16.81], [1.39, 9.67, 16.81], [4.06, 11.56, 18.69], [2.72, 9.63, 18.73], [2.72, 13.48, 18.73], [4.06, 7.7, 18.77], [0.0, 7.7, 20.66], [2.72, 7.7, 20.66], [1.39, 9.59, 20.66], [1.39, 13.52, 20.66], [4.06, 7.73, 22.55], [2.75, 13.44, 22.56], [2.66, 9.66, 22.62], [4.06, 11.54, 22.66], [0.04, 11.64, 24.5], [2.77, 11.58, 24.61], [1.44, 13.49, 24.46], [1.39, 9.75, 24.55], [4.16, 11.93, 26.43], [2.81, 13.71, 26.28], [3.29, 6.44, 53.25], [4.81, 8.53, 53.35], [4.3, 4.05, 52.84], [0.89, 7.01, 52.32], [2.5, 2.79, 51.77], [3.86, 9.78, 51.23], [5.13, 5.32, 50.95], [2.16, 7.95, 50.47], [3.87, 1.45, 50.28], [2.65, 11.91, 50.13], [1.5, 4.09, 49.95], [0.39, 9.2, 49.5], [2.06, 0.3, 49.42], [4.5, 13.08, 49.08], [3.15, 5.98, 48.96], [0.37, 2.2, 48.41], [1.82, 10.68, 48.21], [4.7, 7.94, 47.79], [3.06, 14.46, 47.62], [4.25, 4.12, 47.39], [5.39, 11.83, 47.18], [1.16, 6.76, 46.94], [4.94, 0.26, 46.74], [2.46, 2.91, 46.35], [3.77, 9.9, 46.23], [1.04, 13.75, 45.64], [5.18, 5.33, 45.53], [2.23, 7.98, 45.13], [3.88, 1.48, 44.93], [2.66, 11.82, 44.69], [1.55, 4.12, 44.46], [0.34, 9.18, 44.22], [1.99, 0.27, 44.02], [4.48, 13.04, 43.63], [3.18, 6.04, 43.5], [0.45, 2.19, 42.93], [1.75, 10.61, 42.8], [4.72, 7.96, 42.41], [3.06, 14.46, 42.21], [4.27, 4.12, 41.97], [5.39, 11.83, 41.74], [1.16, 6.76, 41.5], [4.94, 0.26, 41.3], [2.46, 2.91, 40.91], [3.77, 9.9, 40.79], [1.04, 13.75, 40.21], [5.18, 5.33, 40.09], [2.23, 7.98, 39.69], [3.88, 1.48, 39.49], [2.66, 11.82, 39.25], [1.55, 4.12, 39.03], [0.34, 9.18, 38.79], [1.99, 0.27, 38.58], [4.48, 13.04, 38.19], [3.18, 6.04, 38.07], [0.45, 2.19, 37.49], [1.75, 10.61, 37.37], [4.72, 7.96, 36.97], [3.06, 14.46, 36.77], [4.27, 4.12, 36.54], [5.39, 11.83, 36.31], [1.16, 6.76, 36.06], [4.94, 0.26, 35.86], [2.46, 2.91, 35.47], [3.77, 9.9, 35.35], [1.04, 13.75, 34.77], [5.18, 5.33, 34.66], [2.23, 7.98, 34.26], [3.88, 1.48, 34.06], [2.69, 11.82, 33.79], [1.52, 4.1, 33.59], [0.37, 9.26, 33.39], [1.98, 0.27, 33.18], [4.54, 12.95, 32.7], [3.14, 6.02, 32.67], [0.44, 2.2, 32.02], [1.8, 10.57, 31.89], [4.71, 8.19, 31.46], [3.07, 14.42, 31.43], [4.21, 4.16, 31.11], [5.32, 11.64, 30.8], [0.94, 6.73, 30.91], [4.87, 0.26, 30.48], [2.46, 2.88, 30.03], [1.07, 13.78, 29.64], [5.06, 5.49, 29.27], [3.75, 1.28, 28.6], [1.4, 4.16, 28.3], [1.97, 15.32, 27.69], [0.49, 1.98, 26.96]], "largest_force_eV_per_A": 0.092}, "notes_on_the_results": {"warnings": ["Cu₃NbS₄'s bare levels, and so the dipole, are those of its partly filled plane, and may be far from a real surface's. So may the line-up, where the crystals hardly bond.", "Alone, the slab of MgAs₄ has states deep in its gap, as a face that isn't fully reconstructed does. Its bare levels, the dipole and the work may therefore be far from a real surface's, and so may the line-up where the crystals hardly bond.", "Alone, the slab of Cu₃NbS₄ has rearranged, moving an atom of Cu by 4.0 Å. Its bare levels are that slab's, and the work is measured against it.", "The method joins the film to the table's slab again only where under 0.5 J/m² of work is left, so this joined cell is the search's own, and may not be the lowest. A lower one would have a higher work, and could have another line-up and dipole.", "The comparison with measurements had each search's own bare slabs and joined cell, so it doesn't test a work that is found this way."]}, "run_times": ["structure search with the learned potential PET-MAD and D3 (170 atoms): 406 s on 16 vCPUs (Intel Xeon).", "r²SCAN+rVV10 potentials and edges of a bulk crystal in our DFT code, 2 runs (8 to 20 atoms): 8 to 9 s each on 16 vCPUs (AMD EPYC, Intel Xeon).", "HSE06 band edges of a bulk crystal in our DFT code, 2 runs (8 to 20 atoms): 27 to 28 s each on 16 vCPUs (AMD EPYC).", "r²SCAN+rVV10 relaxation of a slab in our DFT code, 5 runs (80 to 170 atoms): 252 to 3,883 s each on 16 vCPUs (Intel Xeon).", "r²SCAN+rVV10 single point of a slab in our DFT code, 5 runs (80 to 170 atoms): 104 to 867 s each on 16 vCPUs (Intel Xeon).", "r²SCAN+rVV10 single point of the table's slab in our DFT code (80 atoms): 74 s on 16 vCPUs (Intel Xeon).", "HSE06 band edges of Cu₃NbS₄, at listed points and over the zone, in our DFT code (8 atoms): 17 s on 16 vCPUs (AMD EPYC).", "HSE06 band edges of MgAs₄, at listed points and over the zone, in our DFT code (20 atoms): 28 s on 16 vCPUs (AMD EPYC)."]}